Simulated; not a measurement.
{"series": "Pairs of Se on a site of Si with a defect on a site of Si in silicon, at the charge +1", "what_changes": "the partner", "about": "These values are gathered from the members' own records, and the series may have further members that aren't given here. A pair of members is compared in the methods that have both. The methods disagree on it if two put it in opposite orders, each by more than any stated margin, and it's otherwise too close to tell if one is within that margin. Signs are counted likewise. A percentage is null where the mean size is within the margin. Agreement between methods doesn't show that they're right.", "quantities": [{"quantity": "the relaxation volume with the Fermi level tied to the conduction band's edge, in Å³", "methods_and_checks": ["Plane-wave PAW DFT, from supercells' stresses, with each method on its own lattice. Against measurements, and as a share of their mean size, HSE06 missed the volumes of 12 dopants in Si, Ge, GaAs and diamond by 20% on average, the pressure shifts of 16 levels in Si, Ge, GaAs and InP by 19%, and the traceless dipoles of 6 defects in Si and diamond by 26%, with every clear sign right. Most of those levels' shifts are largely the band's own. No other host was checked, and so no oxide or nitride."], "members": [{"member": "Al on a site of Si", "HSE06": 6.5, "DD-r²SCAN": 6.6, "r²SCAN": 6.7}, {"member": "As on a site of Si", "HSE06": 5.6, "DD-r²SCAN": 6.1, "r²SCAN": 6.2}, {"member": "Au on a site of Si", "HSE06": 6.2, "DD-r²SCAN": 6.2, "r²SCAN": 6.3}, {"member": "B on a site of Si", "HSE06": -14.1, "DD-r²SCAN": -13.0, "r²SCAN": -12.8}, {"member": "Bi on a site of Si", "HSE06": 15.2, "DD-r²SCAN": 16.0, "r²SCAN": 16.3}, {"member": "Ga on a site of Si", "HSE06": 5.4, "DD-r²SCAN": 5.1, "r²SCAN": 5.2}, {"member": "In on a site of Si", "HSE06": 13.2, "DD-r²SCAN": 13.2, "r²SCAN": 13.4}, {"member": "N on a site of Si", "HSE06": -19.5, "DD-r²SCAN": -19.1, "r²SCAN": -19.0}, {"member": "Pt on a site of Si", "HSE06": -0.5, "DD-r²SCAN": -0.1, "r²SCAN": 0.1}, {"member": "S on a site of Si", "HSE06": 1.9, "DD-r²SCAN": 2.2, "r²SCAN": 2.3}, {"member": "Sb on a site of Si", "HSE06": 12.7, "DD-r²SCAN": 13.4, "r²SCAN": 13.6}, {"member": "Se on a site of Si", "HSE06": 7.4, "DD-r²SCAN": 7.8, "r²SCAN": 7.9}, {"member": "Sn on a site of Si", "HSE06": 13.3, "DD-r²SCAN": 13.6, "r²SCAN": 13.8}, {"member": "Te on a site of Si", "HSE06": 14.2, "DD-r²SCAN": 14.9, "r²SCAN": 15.0}, {"member": "Zn on a site of Si", "HSE06": 4.7, "DD-r²SCAN": 4.0, "r²SCAN": 3.8}, {"member": "a vacancy of Si", "HSE06": -14.4, "DD-r²SCAN": -13.0, "r²SCAN": -12.7}], "agreement": {"margin": 0.7, "all methods": {"on_each_member's_sign": {"agree": 15, "disagree": 0, "too_close_to_tell": 1}, "on_each_pair's_order": {"agree": 111, "disagree": 0, "too_close_to_tell": 9}}, "DD-r²SCAN against HSE06": {"on_each_member's_sign": {"agree": 15, "disagree": 0, "too_close_to_tell": 1}, "on_each_pair's_order": {"agree": 111, "disagree": 0, "too_close_to_tell": 9}, "mean_difference": 0.381, "mean_absolute_difference_as_percent_of_the_mean_size": 5.2, "mean_absolute_difference_in_changes_between_members_as_percent_of_their_mean_size": 5.0}, "r²SCAN against HSE06": {"on_each_member's_sign": {"agree": 15, "disagree": 0, "too_close_to_tell": 1}, "on_each_pair's_order": {"agree": 111, "disagree": 0, "too_close_to_tell": 9}, "mean_difference": 0.519, "mean_absolute_difference_as_percent_of_the_mean_size": 6.8, "mean_absolute_difference_in_changes_between_members_as_percent_of_their_mean_size": 5.8}}}]}